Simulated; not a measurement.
{"material": "P2₁2₁2₁ As₂O₅(100) on Fm-3m PbS(100)", "family": "junctions of semiconductors and insulators", "design": {"substrate": "PbS", "film": "As2O5", "fit": 1}, "method": "One abrupt interface between two stoichiometric slabs in vacuum, at 0 K, with the film strained to the substrate. Indices are on the axes of each space group's standard setting. Each crystal was relaxed beforehand in r²SCAN+rVV10 in VASP. The learned potential PET-MAD ranked its faces and endings, and with D3 chose the arrangement, and but for magnetic metals and some other magnets set the film's thinning and inner displacements and each slab's far face, which DFT holds as they are. r²SCAN+rVV10 in our DFT code (PAW, 480 eV, dipole correction) relaxed up to 6 Å on each side of the interface, and the same atoms of each slab alone, for up to three pairs of endings. The values are those of the pair with the highest work of separation less the cost of its two cuts, which is the potential's less what the bare slabs gain in DFT. Band edges are those of the unstrained bulk crystals in HSE06, plus any spin–orbit shift, lined up by the atoms' potentials in each slab's middle, and followed to the interface along any field there. The spin–orbit shifts of PbS are HSE06's own, on that build. They're how far the whole zone's edges move, against the mean potential, when the coupling is turned on. The spin–orbit shifts of As₂O₅ are from r²SCAN in VASP.", "check_against_measurements": {"summary": "The valence offsets were compared with published measurements on 103 pairs, whatever face was measured, and the conduction offsets on 40, many of them derived from measured gaps. They were 0.91 and 0.93 eV off (root mean square). Half of the valence offsets were within 0.38 eV, but 19 missed by over 1 eV, and the worst by 3.9 eV. Sorted afterwards, those with a face that is said to be made neutral by a partly filled plane, or with a warning of a field, did no better than predicting no change, and those with a gap of over 6 eV were about 1.2 eV off. The work and the dipole are unchecked. About a fifth of the library was added after this comparison: most of its magnets, ordered alloys and semimetals, every crystal of over 24 atoms, and those with Pr, Nd or a noble gas.", "properties": {"valence offset": {"bar": "missed, with a mean error in a change of 0.92 eV, against a bar of 0.35 and 1.76 for predicting no change", "least_change_taken_as_resolved": "0.95 eV"}, "conduction offset": {"bar": "missed, with a mean error in a change of 0.70 eV, against a bar of 0.35 and 1.42 for predicting no change", "least_change_taken_as_resolved": "0.95 eV"}}}, "known_limit": "Our DFT code often warns that a k-mesh, which is shifted off Γ, lacks the crystal's symmetry. For 107 bulk crystals with that warning, the HSE06 gaps were within 0.1 eV of VASP's. Its effect on the slabs is untested.", "warnings": ["Only those faces of As₂O₅ that have small cells were tried, so it may have one of lower energy.", "Nothing tests how far the two crystals would react in time, or whether this interface could be grown. Other faces, endings or oxygen contents can give very different values."], "caution": "Some of these results are doubtful; see the notes after them.", "substrate": {"formula": "PbS", "space_group": "Fm-3m", "lattice_lengths_A": [5.944, 5.944, 5.944], "face": "(100)", "cells_in_the_ending": 1, "outer_planes_before_relaxing": "PbS, PbS at 3.0 Å", "on_the_relaxed_bare_face": "each element's outermost atom lies at a depth of 0.0 Å for Pb and 0.0 Å for S", "hse06_gap_eV": 0.3, "r2scan_rvv10_gap_without_spin_orbit_coupling_eV": 0.59, "spin_orbit_coupling_included": true, "bare_ionisation_energy_eV": 4.4, "bare_electron_affinity_eV": 4.1}, "film": {"formula": "As2O5", "space_group": "P2_12_12_1", "lattice_lengths_A": [4.635, 8.477, 8.655], "face": "(100)", "cells_in_the_ending": 1, "outer_planes_before_relaxing": "O, O₂ at 0.8 Å, As₂O at 1.2 Å, O at 1.4 Å (the cut goes through a plane of As₂O₃, and leaves it partly filled, with As₂O₂)", "on_the_relaxed_bare_face": "each element's outermost atom lies at a depth of 0.0 Å for O and 1.2 Å for As", "note": "The lattice lengths are the unstrained crystal's, and the bare levels the strained film's.", "hse06_gap_eV": 3.79, "r2scan_rvv10_gap_without_spin_orbit_coupling_eV": 2.52, "spin_orbit_coupling_included": true, "bare_ionisation_energy_eV": 9.75, "bare_electron_affinity_eV": 5.97}, "fit": "1 cell of As₂O₅(100) on 4 of PbS(100), with [001] along [011], in 70.7 Å² and 176 atoms; the film is strained by −0.8% and −2.9% in the plane and +1.7% along its normal", "values": {"valence_offset_eV": -3.36, "conduction_offset_eV": 0.13, "work_of_separation_J_per_m2": 1.06, "shortest_distance_across_A": 2.36, "interface_dipole_eV": 2.0, "alignment": "between types I and II, as the two conduction edges are nearly level"}, "standard_errors": {"valence_offset_eV": 0.2, "conduction_offset_eV": 0.2, "interface_dipole_eV": 0.2}, "definitions": {"valence_offset_eV": "The film's valence edge less the substrate's.", "conduction_offset_eV": "The film's conduction edge less the substrate's.", "work_of_separation_J_per_m2": "The energy to part the interface into two relaxed slabs, with the film still strained.", "shortest_distance_across_A": "The shortest distance between an atom of the substrate and one of the film.", "interface_dipole_eV": "How far joining raises the film's levels against the substrate's, from where a common vacuum level puts them.", "standard_errors": "Rough allowances for tied endings, a field in a slab, charge in r²SCAN's bands or a semimetal's gap on the k-mesh. They aren't statistical, and leave out the method's own error."}, "search": ["the learned potential PET-MAD, with D3's dispersion, relaxed 30 placings of 3 pairs of endings, and has a work of separation of 1.19 J/m² for this one", "PbS ends, before relaxing and in one cell of its face, in PbS, PbS at 3.0 Å", "As₂O₅ ends, before relaxing and in one cell of its face, in O, O₂ at 0.8 Å, As₂O at 1.2 Å, O at 1.4 Å (the cut goes through a plane of As₂O₃, and leaves it partly filled, with As₂O₂)", "As₂O₅ is chiral, and the search may have laid it in either hand"], "other_endings": ["in the same DFT with As₂O₅ ending in AsO, O₂ at 0.9 Å, AsO₂ at 1.3 Å, AsO₂ at 2.2 Å (the cut goes through a plane of As₂O₃, and leaves it partly filled, with AsO), which ranks 0.76 J/m² behind: valence offset −2.02 eV, conduction offset +1.47 eV, dipole +2.52 eV and work of separation 0.35 J/m², with a bare ionisation energy of 8.94 eV for As₂O₅ and O–Pb nearest across (its joined cell's furthest atom, of O, moved 1.12 Å; less sure, for a field in a slab and next to no gap in the joined cell)", "in the same DFT with As₂O₅ ending in AsO, AsO₂ at 1.2 Å, O at 1.4 Å, O at 1.8 Å (the cut goes through a plane of As₂O₃, and leaves it partly filled, with AsO), which ranks 0.82 J/m² behind: valence offset −1.86 eV, conduction offset +1.62 eV, dipole +2.71 eV and work of separation 0.39 J/m², with a bare ionisation energy of 8.97 eV for As₂O₅ and O–Pb nearest across (its joined cell's furthest atom, of Pb, moved 1.16 Å; less sure, for a field in a slab and next to no gap in the joined cell)"], "bonding": "shortest distance across 2.36 Å (O–Pb, the film's atom first); contacts within 1.17 times their covalent radii and 0.7 Å of both atoms' shortest: O–Pb 2.8 per nm² at 2.36–2.43 Å", "structure": {"cell_A": [[8.407, 0.0, 0.0], [0.0, 8.407, 0.0], [0.0, 0.0, 56.0]], "symbols": "Pb S Pb S Pb S Pb S Pb S Pb S Pb S Pb S Pb S Pb S Pb S Pb S Pb S Pb S Pb S Pb S Pb S Pb S Pb S Pb S Pb S Pb S Pb S Pb S Pb S Pb S Pb S Pb S Pb S Pb S Pb S Pb S O O O As As O O O O As As O O O O O O As As O O O O As As O O O O O O As As O O O O As As O O O O O O As As O O O O As As O O O O O O As As O O O O As As O O O O O O As As O O O O As As O O O O O O As As O O O O As As O O O O O O As As O O O O As As O O O", "substrate_atoms": 64, "positions_from_the_learned_potential_A": [[2.11, 2.1, 6.69], [0.01, 0.01, 6.73], [0.0, 8.4, 9.51], [2.11, 2.1, 9.47], [2.1, 2.1, 12.62], [0.0, 0.0, 12.62], [0.0, 0.0, 15.59], [2.1, 2.1, 15.59], [2.1, 2.1, 18.56], [0.0, 0.0, 18.56], [0.0, 0.0, 21.54], [2.1, 2.1, 21.54], [2.04, 2.13, 24.63], [0.01, 8.4, 24.44], [8.14, 8.26, 28.07], [2.1, 2.2, 27.34], [2.11, 6.31, 6.69], [0.01, 4.21, 6.73], [0.0, 4.2, 9.51], [2.11, 6.3, 9.47], [2.1, 6.3, 12.62], [0.0, 4.2, 12.62], [0.0, 4.2, 15.59], [2.1, 6.3, 15.59], [2.1, 6.3, 18.56], [0.0, 4.2, 18.56], [0.0, 4.2, 21.54], [2.1, 6.3, 21.54], [2.06, 6.32, 24.49], [0.02, 4.21, 24.37], [0.49, 3.78, 28.84], [2.06, 6.22, 27.06], [6.31, 2.1, 6.69], [4.21, 0.01, 6.73], [4.21, 8.4, 9.51], [6.31, 2.1, 9.47], [6.3, 2.1, 12.62], [4.2, 0.0, 12.62], [4.2, 0.0, 15.59], [6.3, 2.1, 15.59], [6.3, 2.1, 18.56], [4.2, 0.0, 18.56], [4.2, 0.0, 21.54], [6.3, 2.1, 21.54], [6.38, 2.06, 24.85], [4.21, 8.4, 24.5], [3.94, 8.27, 27.78], [6.42, 1.98, 27.54], [6.31, 6.31, 6.69], [4.21, 4.21, 6.73], [4.21, 4.2, 9.51], [6.31, 6.3, 9.47], [6.3, 6.3, 12.62], [4.2, 4.2, 12.62], [4.2, 4.2, 15.59], [6.3, 6.3, 15.59], [6.3, 6.3, 18.56], [4.2, 4.2, 18.56], [4.2, 4.2, 21.54], [6.3, 6.3, 21.54], [6.31, 6.34, 24.76], [4.22, 4.21, 24.52], [4.04, 4.31, 27.41], [6.19, 6.36, 27.47], [6.77, 7.31, 49.31], [5.72, 4.72, 48.54], [5.58, 1.97, 48.37], [1.02, 0.72, 48.1], [6.15, 6.44, 48.12], [4.35, 4.36, 48.22], [4.58, 6.73, 47.43], [8.34, 2.03, 47.52], [0.63, 7.87, 46.94], [6.63, 1.87, 47.16], [3.84, 5.25, 46.75], [2.47, 1.32, 47.14], [7.15, 6.19, 46.74], [6.49, 0.27, 46.49], [2.49, 4.01, 46.52], [2.71, 6.43, 46.12], [6.66, 3.03, 45.88], [7.72, 7.62, 45.75], [2.68, 2.42, 45.88], [4.87, 4.88, 45.46], [4.31, 2.21, 45.51], [0.31, 6.33, 44.85], [8.3, 0.56, 44.68], [1.96, 6.54, 44.6], [5.41, 3.35, 44.61], [6.41, 7.26, 44.53], [1.72, 2.3, 44.5], [2.39, 8.15, 44.25], [6.69, 4.4, 43.82], [5.93, 1.87, 43.69], [2.33, 5.29, 43.56], [1.14, 0.82, 43.44], [6.35, 6.02, 43.41], [4.21, 3.6, 43.26], [4.71, 6.21, 43.09], [0.13, 2.09, 42.62], [0.68, 7.85, 42.37], [6.88, 1.83, 42.31], [3.66, 4.98, 42.26], [2.55, 1.16, 42.27], [7.29, 6.13, 42.03], [6.62, 0.21, 41.88], [2.33, 3.95, 41.52], [3.06, 6.48, 41.36], [6.67, 3.01, 41.14], [7.89, 7.57, 41.07], [2.67, 2.34, 41.08], [4.83, 4.77, 40.9], [4.32, 2.16, 40.74], [0.49, 6.28, 40.26], [8.35, 0.53, 40.02], [2.14, 6.54, 39.95], [5.36, 3.39, 39.9], [6.49, 7.2, 39.9], [1.74, 2.25, 39.69], [2.4, 8.16, 39.52], [6.7, 4.42, 39.16], [5.95, 1.89, 39.0], [2.35, 5.36, 38.78], [1.14, 0.81, 38.72], [6.36, 6.03, 38.71], [4.2, 3.6, 38.54], [4.71, 6.21, 38.37], [0.13, 2.09, 37.91], [0.68, 7.85, 37.66], [6.88, 1.83, 37.6], [3.66, 4.98, 37.55], [2.55, 1.16, 37.55], [7.29, 6.13, 37.32], [6.62, 0.21, 37.16], [2.33, 3.95, 36.81], [3.06, 6.48, 36.64], [6.67, 3.01, 36.43], [7.89, 7.57, 36.36], [2.67, 2.34, 36.36], [4.83, 4.77, 36.19], [4.32, 2.16, 36.02], [0.48, 6.33, 35.52], [8.37, 0.51, 35.26], [2.14, 6.55, 35.26], [5.34, 3.39, 35.21], [6.53, 7.2, 35.13], [1.73, 2.24, 34.97], [2.47, 8.14, 34.73], [6.65, 4.4, 34.38], [5.93, 1.9, 34.27], [2.3, 5.29, 34.17], [1.2, 0.8, 33.99], [6.3, 6.01, 33.97], [4.16, 3.58, 33.88], [4.65, 6.22, 33.73], [0.1, 1.99, 33.13], [0.74, 7.81, 32.86], [6.85, 1.68, 32.91], [3.59, 4.96, 32.93], [2.51, 1.2, 32.76], [7.17, 6.03, 32.47], [6.6, 0.04, 32.62], [2.28, 3.93, 32.18], [3.03, 6.4, 31.99], [6.58, 2.65, 31.54], [7.93, 7.44, 31.7], [2.4, 2.36, 31.53], [4.83, 4.69, 31.65], [3.97, 2.17, 30.83], [0.56, 6.19, 30.8], [7.49, 8.22, 30.3], [2.26, 6.32, 30.47], [5.25, 3.42, 30.56], [1.2, 2.18, 30.41], [2.6, 7.76, 29.72], [2.59, 4.89, 29.63]], "relaxed_positions_A": [[2.11, 2.1, 6.69], [0.01, 0.01, 6.73], [0.0, 8.4, 9.51], [2.11, 2.1, 9.47], [2.1, 2.1, 12.62], [0.0, 0.0, 12.62], [0.0, 0.0, 15.59], [2.1, 2.1, 15.59], [2.1, 2.1, 18.56], [0.0, 0.0, 18.56], [0.0, 0.0, 21.54], [2.1, 2.1, 21.54], [2.07, 2.13, 24.57], [0.09, 8.36, 24.46], [8.25, 8.27, 28.01], [2.18, 2.15, 27.28], [2.11, 6.31, 6.69], [0.01, 4.21, 6.73], [0.0, 4.2, 9.51], [2.11, 6.3, 9.47], [2.1, 6.3, 12.62], [0.0, 4.2, 12.62], [0.0, 4.2, 15.59], [2.1, 6.3, 15.59], [2.1, 6.3, 18.56], [0.0, 4.2, 18.56], [0.0, 4.2, 21.54], [2.1, 6.3, 21.54], [2.08, 6.35, 24.4], [0.05, 4.26, 24.42], [0.45, 3.77, 28.56], [2.15, 6.21, 26.95], [6.31, 2.1, 6.69], [4.21, 0.01, 6.73], [4.21, 8.4, 9.51], [6.31, 2.1, 9.47], [6.3, 2.1, 12.62], [4.2, 0.0, 12.62], [4.2, 0.0, 15.59], [6.3, 2.1, 15.59], [6.3, 2.1, 18.56], [4.2, 0.0, 18.56], [4.2, 0.0, 21.54], [6.3, 2.1, 21.54], [6.42, 2.09, 24.75], [4.18, 8.41, 24.53], [4.02, 8.26, 27.72], [6.5, 2.01, 27.46], [6.31, 6.31, 6.69], [4.21, 4.21, 6.73], [4.21, 4.2, 9.51], [6.31, 6.3, 9.47], [6.3, 6.3, 12.62], [4.2, 4.2, 12.62], [4.2, 4.2, 15.59], [6.3, 6.3, 15.59], [6.3, 6.3, 18.56], [4.2, 4.2, 18.56], [4.2, 4.2, 21.54], [6.3, 6.3, 21.54], [6.37, 6.33, 24.72], [4.28, 4.18, 24.51], [4.15, 4.28, 27.35], [6.27, 6.34, 27.44], [6.7, 7.32, 49.19], [5.65, 4.72, 48.42], [5.52, 1.98, 48.25], [0.95, 0.72, 47.98], [6.09, 6.44, 48.0], [4.29, 4.37, 48.11], [4.52, 6.74, 47.31], [8.27, 2.03, 47.4], [0.56, 7.88, 46.82], [6.57, 1.87, 47.05], [3.77, 5.25, 46.63], [2.41, 1.33, 47.02], [7.09, 6.19, 46.63], [6.43, 0.28, 46.37], [2.42, 4.01, 46.4], [2.64, 6.43, 46.0], [6.59, 3.04, 45.76], [7.66, 7.62, 45.63], [2.61, 2.42, 45.76], [4.81, 4.89, 45.34], [4.25, 2.21, 45.39], [0.25, 6.33, 44.73], [8.24, 0.56, 44.56], [1.9, 6.54, 44.48], [5.35, 3.35, 44.49], [6.34, 7.27, 44.41], [1.66, 2.3, 44.38], [2.33, 8.15, 44.13], [6.63, 4.4, 43.7], [5.87, 1.88, 43.57], [2.27, 5.29, 43.44], [1.07, 0.82, 43.32], [6.29, 6.02, 43.29], [4.15, 3.6, 43.14], [4.65, 6.21, 42.97], [0.06, 2.09, 42.5], [0.62, 7.86, 42.25], [6.82, 1.83, 42.19], [3.6, 4.98, 42.14], [2.48, 1.17, 42.15], [7.23, 6.13, 41.91], [6.56, 0.21, 41.76], [2.27, 3.95, 41.4], [3.0, 6.48, 41.24], [6.61, 3.01, 41.02], [7.82, 7.57, 40.95], [2.61, 2.34, 40.96], [4.76, 4.77, 40.78], [4.26, 2.17, 40.62], [0.42, 6.29, 40.14], [8.28, 0.53, 39.9], [2.08, 6.54, 39.83], [5.3, 3.4, 39.79], [6.43, 7.21, 39.78], [1.67, 2.25, 39.57], [2.34, 8.17, 39.4], [6.63, 4.42, 39.04], [5.89, 1.9, 38.88], [2.28, 5.36, 38.66], [1.08, 0.81, 38.6], [6.3, 6.03, 38.59], [4.14, 3.61, 38.42], [4.65, 6.21, 38.25], [0.06, 2.09, 37.79], [0.62, 7.86, 37.54], [6.82, 1.83, 37.48], [3.6, 4.98, 37.43], [2.48, 1.17, 37.43], [7.23, 6.13, 37.2], [6.56, 0.21, 37.05], [2.27, 3.95, 36.69], [3.0, 6.48, 36.52], [6.61, 3.01, 36.31], [7.82, 7.57, 36.24], [2.61, 2.34, 36.25], [4.76, 4.77, 36.07], [4.26, 2.17, 35.9], [0.43, 6.33, 35.42], [8.31, 0.51, 35.16], [2.08, 6.57, 35.13], [5.28, 3.39, 35.07], [6.47, 7.18, 35.04], [1.66, 2.25, 34.86], [2.41, 8.16, 34.64], [6.59, 4.4, 34.28], [5.86, 1.91, 34.16], [2.23, 5.31, 34.05], [1.13, 0.8, 33.86], [6.24, 6.01, 33.86], [4.08, 3.58, 33.77], [4.59, 6.22, 33.63], [0.02, 1.99, 33.03], [0.69, 7.79, 32.79], [6.77, 1.66, 32.79], [3.52, 4.97, 32.8], [2.42, 1.21, 32.64], [7.12, 6.02, 32.38], [6.53, 0.02, 32.53], [2.22, 3.93, 32.09], [2.98, 6.41, 31.87], [6.49, 2.63, 31.43], [7.89, 7.42, 31.6], [2.3, 2.37, 31.39], [4.78, 4.68, 31.54], [3.89, 2.16, 30.71], [0.5, 6.15, 30.74], [7.46, 8.26, 30.23], [2.19, 6.31, 30.36], [5.17, 3.4, 30.44], [1.09, 2.2, 30.3], [2.47, 7.77, 29.62], [2.54, 4.9, 29.53]], "largest_force_eV_per_A": 0.157}, "notes_on_the_results": {"warnings": ["The slab of PbS carries a field, by which its levels are put 0.14 eV higher at the interface than in its middle. The values are less sure for that.", "Spin–orbit coupling may close or invert PbS's gap, so its edges may be out by a few tenths of an eV.", "As₂O₅'s bare levels, and so the dipole, are those of its partly filled plane, and may be far from a real surface's. So may the line-up, where the crystals hardly bond.", "In r²SCAN's narrower gaps the two crystals' bands overlap, so charge that passes between them may make the offsets too small.", "The joined cell has rearranged, moving an atom of Pb in PbS by 1.3 Å, and another search could end elsewhere.", "The comparison with measurements had no search of the whole zone, and took every spin–orbit shift from r²SCAN, so it doesn't test how the edges of PbS are found here."]}, "run_times": ["structure search with the learned potential PET-MAD and D3 (176 atoms): 1,040 s on 16 vCPUs (AMD EPYC).", "r²SCAN+rVV10 potentials and edges of a bulk crystal in our DFT code, 2 runs (2 to 28 atoms): 5 to 23 s each on 16 vCPUs (AMD EPYC, Intel Xeon).", "HSE06 band edges of a bulk crystal in our DFT code (2 atoms): 8 s on 16 vCPUs (AMD EPYC).", "HSE06 band edges of a bulk crystal in our DFT code (28 atoms): 14 s on 60 vCPUs (AMD EPYC).", "r²SCAN+rVV10 relaxation of a slab in our DFT code, 7 runs (64 to 176 atoms): 20 to 1,218 s each on 16 vCPUs (AMD EPYC, Intel Xeon).", "r²SCAN+rVV10 single point of a slab in our DFT code, 7 runs (64 to 176 atoms): 45 to 567 s each on 16 vCPUs (AMD EPYC, Intel Xeon).", "HSE06 band edges of PbS, at listed points and over the zone, in our DFT code (2 atoms): 9 s on 16 vCPUs (AMD EPYC).", "HSE06 band edges of PbS over the zone, without and with spin–orbit coupling, each started from r²SCAN, in our DFT code (2 atoms): 54 s on 16 vCPUs (Intel Xeon).", "HSE06 band edges of As₂O₅, at listed points and over the zone, in our DFT code (28 atoms): 21 s on 16 vCPUs (AMD EPYC)."]}